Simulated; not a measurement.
{"subject": "a clean grain boundary", "material": "TiSi2 (C54)", "boundary": "(210) twin boundary", "method": "Plane-wave PAW DFT in our DFT code, at 0 K, without vibrations or spin–orbit coupling. The cell is a periodic bicrystal of 126 atoms, with two equivalent boundaries about 12 Å apart. r²SCAN relaxed its atoms (to 0.01 eV/Å, from a shaken start in place of the program's test for saddles) and its third vector, with the other two held at r²SCAN's bulk lattice. The boundary's energy is the bicrystal's excess over the perfect crystal, on the same k-points in the plane. The work of separation is the energy to part one boundary into two faces in the same repeat, so it has no plastic work and no larger reconstruction. The faces are as the cut leaves them, and may keep part of the boundary. They may also be rough, or rebuild within that repeat as they relax. r²SCAN relaxed the faces on a coarser mesh, and their energy is on the bicrystal's. The values in PBEsol and RPBE are single points on r²SCAN's structures, scaled evenly to each method's own bulk volume. The bicrystal's mesh has 48 k-points, a Gaussian smearing of 0.15 eV is extrapolated to none, and the smooth cutoff's middle is 450 eV in r²SCAN, 450 eV in PBEsol and 450 eV in RPBE. The search for lower electronic states was on for these energies.", "search": "Potentials only proposed the structures. 6,044 trials, many with annealing, varied the grains' slide and the boundary's number of atoms, in one coincidence cell alone, at the crystal's own composition. Most ran on the learned potential NEP89, and the learned potential PET-MAD ranked the best. The first two searches, which were independent, did not end on the same energy. r²SCAN relaxed 3 candidates, and this is the lowest that ended soundly, or the simplest within 0.003 J/m² plus 0.7% of it. The cut is the weaker in r²SCAN of the two weakest that the potential found in 416 trials. It tried flat and wavy cuts, and others from annealing which side each atom goes to, on a fitted count of broken bonds.", "lab_check": "Our energies of conducting compounds' boundaries have no lab check, as we found no usable measurement.", "our_tests": "These are of samples from all our crystals. Of 62 boundaries searched again, about three times as long and from other seeds, 4 fell by 3 to 5% in energy and no other by over 1%. In 30, grains 1.7 times as thick changed the energy by 1.3% on average (at most 6.5%), and the excess volume by 0.03 Å (10% of its mean). Relaxing 13 again, with no symmetry and the program's own tolerances and test for saddles, left 12 within 0.5%, while one grain of the other transformed. On six, VASP's r²SCAN was within 3% of our DFT code's in the work of separation, and in the energy within 4%, or 0.003 J/m² for a twin of 0.02.", "doubts": ["Its work of separation is an upper bound, as a larger repeat or a further search may find a weaker cut."], "geometry": {"relation": "The upper grain is the lower one turned by 180° about the boundary's normal.", "disorientation_deg": 32, "lower_grain's_directions": {"x": "[001]", "y": "[1-20]"}, "r²SCAN_lattice_constants_A": [4.779, 8.228, 8.521], "space_group": "Fddd", "in_series": ["twins by 180° about the boundary's normal"]}, "boundary_energy_J_m2": {"r²SCAN": 1.674, "PBEsol": 1.771, "RPBE": 1.551}, "work_of_separation_J_m2": {"r²SCAN": 2.5, "PBEsol": 2.96, "RPBE": 2.11}, "agreement": "The methods agree on the sign of the boundary's energy, and span 13% of r²SCAN's value. The methods agree on the sign of the work of separation, and span 34% of r²SCAN's value.", "r²SCAN_plain_faces": {"about": "r²SCAN relaxed the perfect crystal's slab, 14 Å thick or more and in its smallest repeat, at the flat cut on this plane that the potential found weakest. Where the grains' planes differ, it's the mean of their two slabs. The work to those faces is the work of that cleaving less the boundary's energy.", "work_of_cleaving_the_perfect_crystal_J_m2": 4.18, "work_of_separation_to_those_faces_J_m2": 2.5}, "r²SCAN_form": {"about": "A bond joins unlike atoms within 3.47 Å, so any between like atoms go uncounted. An atom is disturbed if its nearest shells, of twelve or more atoms, lie, as a root mean square, over a tenth of the shortest bond from their places in either grain. A hole's radius is the distance from its middle to the nearest nucleus. Counts are for one boundary.", "excess_volume_A3_per_A2": 0.33, "repeat_in_coincidence_cells": 1, "repeat's_area_A2": 73.0, "the_boundary's_plane_is": "no mirror or glide plane", "disturbed_atoms_per_nm2": 41.1, "net_bonds_missing_per_nm2": 5.5, "bonds_cut_in_separation_per_nm2": 34.2, "shortest_distances_A": {"bicrystal": {"Si–Si": 2.41, "Si–Ti": 2.45, "Ti–Ti": 2.89}, "bulk": {"Si–Si": 2.52, "Si–Ti": 2.55, "Ti–Ti": 3.19}}, "roomiest_hole's_radius_A": {"bicrystal": 2.16, "bulk": 1.74}}, "r²SCAN_sites": {"about": "The 12 most disturbed of the boundary's unlike sites, and then the bulk's.", "columns": ["element", "height_over_the_boundary_A", "in_each_repeat", "bonds", "shortest_bond_A", "mean_bond_A", "voronoi_volume_A3", "bader_charge_e"], "rows": [["Si", -0.57, 1, 5, 2.56, 2.89, 14.7, -0.61], ["Si", -0.01, 1, 5, 2.64, 2.94, 15.2, -0.6], ["Ti", 0.54, 1, 9, 2.45, 2.74, 16.5, 1.25], ["Si", -0.26, 1, 5, 2.5, 2.58, 12.8, -0.71], ["Si", -0.27, 1, 4, 2.61, 2.67, 15.9, -0.47], ["Si", 0.68, 1, 5, 2.47, 2.77, 14.1, -0.57], ["Si", 0.34, 1, 5, 2.68, 2.92, 16.0, -0.52], ["Ti", -0.29, 1, 12, 2.61, 2.95, 17.5, 1.33], ["Si", -1.62, 1, 4, 2.51, 2.62, 13.8, -0.64], ["Ti", 0.92, 1, 9, 2.49, 2.59, 13.7, 1.19], ["Si", 2.03, 1, 5, 2.45, 2.55, 13.3, -0.78], ["Ti", -1.74, 1, 11, 2.51, 2.84, 15.9, 1.23], ["Ti", "bulk", null, 10, 2.55, 2.67, 14.0, 1.25], ["Si", "bulk", null, 5, 2.55, 2.67, 13.9, -0.62]]}, "r²SCAN_other_forms": [{"repeat_in_coincidence_cells": 1, "boundary_energy_J_m2": 1.691, "excess_volume_A3_per_A2": 0.3}, {"repeat_in_coincidence_cells": 1, "boundary_energy_J_m2": 1.729, "excess_volume_A3_per_A2": 0.24}], "r²SCAN_structure": {"about": "The relaxed bicrystal, in Cartesian Å. One boundary lies at z = 12.38, and the other at about 0.", "cell": [[8.521, 0.0, 0.0], [-4.261, 8.568, 0.0], [0.0, 0.0, 24.756]], "atoms": ["Si -0.06 1.20 0.34", "Ti -0.38 7.42 0.54", "Si 2.06 6.20 0.68", "Ti -2.15 4.69 0.92", "Si 2.15 3.62 1.05", "Ti 4.38 7.18 1.34", "Si 6.23 2.11 1.52", "Ti 2.05 0.86 1.95", "Si -0.06 5.50 2.03", "Si 4.25 4.41 2.19", "Ti -0.02 2.98 2.40", "Si 2.14 8.07 2.42", "Si -2.08 6.78 2.68", "Si 4.23 1.67 2.84", "Ti 2.16 5.41 3.13", "Si -0.01 0.43 3.32", "Si 6.45 4.15 3.48", "Ti 0.02 7.70 3.72", "Si 2.12 2.74 3.85", "Si 4.30 6.45 4.02", "Ti 6.37 1.48 4.20", "Si 0.03 5.04 4.52", "Si 2.13 0.19 4.62", "Ti 4.28 3.75 4.79", "Si 2.16 7.36 5.04", "Si 0.01 2.46 5.19", "Ti -2.11 6.08 5.38", "Si 4.26 1.09 5.58", "Si 2.17 4.78 5.77", "Ti 4.29 8.37 5.99", "Si 6.40 3.39 6.16", "Si 0.02 7.10 6.33", "Ti 2.14 2.12 6.55", "Si 4.28 5.71 6.72", "Si 6.41 0.86 6.86", "Ti 0.01 4.41 7.11", "Si -2.11 8.01 7.34", "Si 4.30 3.12 7.47", "Ti 2.14 6.74 7.69", "Si 0.03 1.73 7.93", "Si -2.14 5.43 8.04", "Ti 4.29 0.48 8.26", "Si 2.19 4.09 8.39", "Si 4.30 7.69 8.67", "Ti 6.41 2.80 8.85", "Si -0.04 6.41 8.97", "Si 2.17 1.50 9.24", "Si 6.51 0.16 9.41", "Ti 4.30 5.07 9.43", "Si 0.09 3.78 9.67", "Ti -2.17 7.33 10.01", "Si 2.01 6.15 10.23", "Si 4.30 2.35 10.24", "Ti 0.14 1.02 10.64", "Si -0.04 8.45 10.75", "Si -2.00 4.72 10.84", "Ti 2.27 3.74 11.00", "Si 6.49 2.18 11.43", "Si 2.17 8.15 11.81", "Ti 0.06 5.94 12.09", "Si 4.34 4.94 12.11", "Si 0.07 3.33 12.12", "Si -2.06 8.52 12.36", "Si 4.32 7.37 12.72", "Ti 4.64 1.15 12.91", "Si 2.20 2.37 13.06", "Ti 6.41 3.88 13.30", "Si 2.11 4.95 13.43", "Ti -0.12 1.39 13.72", "Si -1.97 6.46 13.90", "Ti 2.21 7.71 14.33", "Si 4.32 3.07 14.40", "Si 0.01 4.16 14.57", "Ti 4.28 5.59 14.78", "Si 2.12 0.50 14.80", "Si 6.34 1.79 15.06", "Si 0.03 6.89 15.22", "Ti 2.11 3.16 15.51", "Si 4.27 8.14 15.70", "Si -2.19 4.42 15.86", "Ti 4.24 0.87 16.09", "Si 2.14 5.82 16.23", "Si -0.04 2.12 16.39", "Ti -2.11 7.09 16.58", "Si 4.23 3.53 16.90", "Si 2.13 8.38 16.99", "Ti -0.02 4.82 17.17", "Si 2.11 1.20 17.42", "Si 4.25 6.11 17.57", "Ti 6.38 2.49 17.76", "Si 0.01 7.48 17.96", "Si 2.09 3.79 18.15", "Ti -0.03 0.20 18.37", "Si -2.14 5.18 18.54", "Si 4.25 1.46 18.71", "Ti 2.12 6.45 18.93", "Si -0.02 2.86 19.10", "Si -2.15 7.71 19.24", "Ti 4.25 4.16 19.49", "Si 6.37 0.56 19.72", "Si -0.04 5.45 19.85", "Ti 2.12 1.83 20.06", "Si 4.23 6.84 20.31", "Si 6.40 3.14 20.41", "Ti -0.03 8.08 20.63", "Si 2.07 4.48 20.77", "Si -0.04 0.88 21.05", "Ti -2.15 5.76 21.23", "Si 4.30 2.16 21.35", "Si 2.09 7.06 21.62", "Si -2.25 8.41 21.79", "Ti -0.04 3.49 21.81", "Si 4.18 4.79 22.05", "Ti 6.43 1.24 22.39", "Si 2.25 2.42 22.61", "Si -0.04 6.22 22.62", "Ti 4.12 7.55 23.01", "Si 4.31 0.12 23.13", "Si 6.27 3.85 23.22", "Ti 1.99 4.83 23.38", "Si -2.23 6.39 23.81", "Si 2.10 0.42 24.19", "Ti 4.20 2.63 24.47", "Si -0.08 3.63 24.49", "Si 4.19 5.24 24.50", "Si 6.32 0.04 24.74"]}, "run_times": ["search for the boundary's low forms, on the learned potential NEP89 (in LAMMPS) and the learned potential PET-MAD, 6 runs: 1,343 to 1,899 s each on 16 vCPUs (AMD EPYC).", "r²SCAN relaxation of the bulk, in our DFT code (6 atoms): 95 s on 16 vCPUs (AMD EPYC).", "r²SCAN relaxation of one form of the boundary, with single points of it and of the perfect crystal, in our DFT code (126 atoms): 499 s on 16 vCPUs (AMD EPYC).", "r²SCAN relaxation of one form of the boundary, with single points of it and of the perfect crystal, in our DFT code, 2 runs (132 to 138 atoms): 225 to 468 s each on 32 vCPUs (AMD EPYC, Intel Xeon).", "r²SCAN single points of the bicrystal and the perfect crystal, in our DFT code, 3 runs (126 to 138 atoms): 369 to 496 s each on 32 vCPUs (AMD EPYC, Intel Xeon).", "search for the weakest cut, on the learned potential PET-MAD (126 atoms): 161 s on 16 vCPUs (Intel Xeon).", "r²SCAN relaxation and single point of the cleaved cell, in our DFT code, 2 runs (126 atoms): 679 to 1,206 s each on 32 vCPUs (AMD EPYC).", "search for the weakest cut, by annealing on broken bonds and then on the learned potential PET-MAD (126 atoms): 444 s on 16 vCPUs (AMD EPYC).", "r²SCAN relaxation and single point of the cleaved cell, in our DFT code, 3 runs (78 to 126 atoms): 52 to 88 s each on one H100.", "PBEsol relaxation of the bulk, in our DFT code (6 atoms): 78 s on 16 vCPUs (AMD EPYC).", "PBEsol single points of the bicrystal and the perfect crystal, in our DFT code (126 atoms): 388 s on 16 vCPUs (AMD EPYC).", "PBEsol single point of the cleaved cell, in our DFT code (126 atoms): 21 s on one H100.", "RPBE relaxation of the bulk, in our DFT code (6 atoms): 65 s on 16 vCPUs (AMD EPYC).", "RPBE single points of the bicrystal and the perfect crystal, in our DFT code (126 atoms): 417 s on 16 vCPUs (AMD EPYC).", "RPBE single point of the cleaved cell, in our DFT code (126 atoms): 28 s on one H100.", "search for the perfect crystal's weakest flat cut, on the learned potential PET-MAD (78 atoms): 77 s on 8 vCPUs (AMD EPYC)."]}